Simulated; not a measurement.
{"formula": "Cs2RbVO4", "space_group": "P2_1/m", "property": "effective masses", "method": {"name": "r²SCAN without spin–orbit coupling or phonons, as the bare bands' conductivity masses, averaged over each edge's carriers at 300 K", "program": "The DFT code and BoltzTraP2 26.3.1", "known_error": "We have no test on bands as narrow as its holes', whose masses depend strongly on the functional, and whose real carriers often hop as small polarons, while in our tests the electrons' masses of 12 semiconductors were 8% off HSE06's."}, "notes": ["A carrier's mass is the harmonic mean over directions.", "The distance to the next band is the least at one k-point, among the states within 0.1 eV of the edge.", "A density-of-states mass gives the effective density of states at 300 K, and can lie under the conductivity mass where a band isn't parabolic.", "Values are capped at 50 mₑ. A heavier mass is only rough, and the interpolation's noise can make it far too light.", "Coordinates of k are in the reciprocal axes of the conventional cell.", "The remaining notes are on the crystal's structure and ground state.", "In a chromate or an alkali metal's vanadate, the gap in r²SCAN can be too wide, as four were by 15 to 23% in our tests."], "structure": {"cell": {"a": 6.868, "b": 6.436, "c": 8.268, "beta": 90.98}, "sites": [["Cs", "2e", 0.0829, 0.25, 0.173], ["Cs", "2e", 0.6816, 0.25, 0.4913], ["Rb", "2e", 0.6083, 0.25, 0.9579], ["V", "2e", 0.1798, 0.25, 0.7254], ["O", "2e", 0.198, 0.25, 0.52], ["O", "2e", 0.9405, 0.25, 0.784], ["O", "4f", 0.2942, 0.0334, 0.8045]], "relaxed_in": "r²SCAN", "starting_structure": "a guess, made by putting other elements into another crystal's structure, and relaxing or resizing it with learned potentials"}, "values": {"electron_mass_mₑ": 2.2, "electron_masses_by_direction_mₑ": {"along b": 1.6, "at 4° from a": 2.2, "at 4° from the normal to the ab plane": 3.3}, "electron_density_of_states_mass_mₑ": 2.1, "effective_density_of_conduction_states_at_300_K_per_cm3": 7.9e+19, "conduction_bottom_at": "zone-boundary point k = (0.5, 0, −0.5)", "distance_to_the_next_conduction_band_eV": 0.0, "hole_mass_mₑ": 28, "hole_masses_by_direction_mₑ": {"along b": 17, "at 12° from the normal to the ab plane": 26, "at 12° from a": "over 50"}, "hole_density_of_states_mass_mₑ": 24, "effective_density_of_valence_states_at_300_K_per_cm3": 2.9e+21, "valence_top_at": "near k = (0.35, 0.34, −0.1)", "distance_to_the_next_valence_band_eV": 0.0}, "ground_state": {"method": "r²SCAN", "program": "dft", "energy_above_hull_meV_per_atom": 4, "magnetic_order": "none"}, "notes_on_the_results": {"notes": ["Holes, whose edge lies at a point near k = (0.35, 0.34, −0.1): 17.4 mₑ along b, 25.6 at 12° from the normal to the ab plane and 88 at 12° from a, with a harmonic mean of 27.8. Their density-of-states mass, with all bands and valleys, is 23.6 mₑ. At the edge's own wavevector, the next band lies 0.05 eV lower. Among the states within 0.1 eV of the edge, that vertical distance falls to zero."]}, "run_times": {"this_property": ["r²SCAN single point with band energies, 5 runs (16 atoms, 36 k-points): from 6 s (bands at 48 k-points) to 26 s (bands at 320 k-points) on 16 vCPUs, summing to 77 s.", "r²SCAN single point with band energies (16 atoms, 36 k-points, bands at 1 k-point): 10 s on 4 vCPUs (AMD EPYC).", "BoltzTraP2, band interpolation and Boltzmann transport (16 atoms, 11 bands, 404 irreducible k-points): 6 s on 4 vCPUs (Intel Xeon).", "Together these used 22 vCPU-minutes."]}}